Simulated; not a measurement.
{"series": "Adsorption of EtOH on monoclinic HfO₂(-111), beyond DFT", "what_changes": "how the surface is ended", "about": "These values are gathered from the members' own records, and the series may have further members that aren't given here. A pair of members is compared in the methods that have both. The methods disagree on it if two put it in opposite orders, each by more than any stated margin, and it's otherwise too close to tell if one is within that margin. Signs are counted likewise. A percentage is null where the mean size is within the margin. Agreement between methods doesn't show that they're right.", "quantities": [{"quantity": "adsorption energy, in eV", "methods_and_checks": ["Plane-wave PAW DFT, with one adsorbate in a periodic slab's cell. A learned potential proposed the poses, r²SCAN+rVV10 relaxed the best, and the other functionals took its lowest structure, which they relaxed again on metals and left as it was elsewhere, so another form may be lower in them. Each value is for the lowest structure found in which the adsorbate stays whole, counted from the clean slab and the free adsorbate, and is negative for binding. A member that reacted in every start, or in effect in its lowest structure, is missing. Reactions weren't searched for and no barrier was calculated, so a member with no remark on a lower product may be only metastable too. Members can also differ in their cell, as each one's coverage shows, and unlike surfaces in their slab's thickness and in how fully they're ended. The methods beyond DFT are single points on r²SCAN+rVV10's structures. The RPA takes the whole slab and PBEsol's orbitals, and rSE adds renormalised single excitations. A CCSD(T)-corrected value is RPA+rSE's on the slab, or failing that r²SCAN+rVV10's, plus CCSD(T)'s difference from it on a capped cluster."], "members": [{"member": "bare monoclinic HfO₂(-111)", "note": "0.8 per nm²; O bonded to the surface's Hf at 2.21 Å, hydrogen-bonded; in RPA+rSE its class is unchecked against measurements", "RPA+rSE": -1.58, "RPA": -1.39, "r²SCAN+rVV10": -1.62, "rev-vdW-DF2": -1.42, "RPBE-D3": -1.26, "HSE06-D3": -1.58, "ωB97M-V": -1.61}, {"member": "chlorinated monoclinic HfO₂(-111), with 2.3 terminal Cl and 6.9 bridging Cl per nm²", "note": "0.8 per nm²; O bonded to the surface's Hf at 2.41 Å, hydrogen-bonded; in r²SCAN+rVV10 its class is unchecked against measurements; in RPA+rSE its class is unchecked against measurements", "RPA+rSE": -0.68, "RPA": -0.52, "r²SCAN+rVV10": -0.61, "rev-vdW-DF2": -0.51, "RPBE-D3": -0.35, "HSE06-D3": -0.58, "ωB97M-V": -0.64}, {"member": "fluorinated monoclinic HfO₂(-111), with 18.3 F per nm²", "note": "0.8 per nm²; O bonded to the surface's Hf at 2.23 Å, hydrogen-bonded, with 1 Hf–F bond of the slab opened; counted from a metastable form of the clean slab; in r²SCAN+rVV10 its class is unchecked against measurements; in RPA+rSE its class is unchecked against measurements", "RPA+rSE": -1.43, "RPA": -1.35, "r²SCAN+rVV10": -1.45, "rev-vdW-DF2": -1.22, "RPBE-D3": -0.97, "HSE06-D3": -1.43, "ωB97M-V": -1.45}, {"member": "hydroxylated monoclinic HfO₂(-111), with 2.3 terminal OH and 2.3 bridging OH per nm²", "note": "0.8 per nm²; O bonded to the surface's Hf at 2.28 Å, hydrogen-bonded; in r²SCAN+rVV10 its class is unchecked against measurements; in RPA+rSE its class is unchecked against measurements", "RPA+rSE": -1.49, "RPA": -1.34, "r²SCAN+rVV10": -1.49, "rev-vdW-DF2": -1.31, "RPBE-D3": -1.2, "HSE06-D3": -1.44, "ωB97M-V": -1.51}, {"member": "hydroxylated monoclinic HfO₂(-111), with 2.3 terminal OH, 2.3 bridging OH and 2.3 H₂O per nm²", "note": "0.8 per nm²; O bonded to the surface's Hf at 2.30 Å; in r²SCAN+rVV10 its class is unchecked against measurements; in RPA+rSE its class is unchecked against measurements", "RPA+rSE": -1.22, "RPA": -1.08, "r²SCAN+rVV10": -1.26, "rev-vdW-DF2": -1.08, "RPBE-D3": -0.96, "HSE06-D3": -1.19, "ωB97M-V": -1.25}], "agreement": {"margin": 0.05, "all methods": {"on_each_member's_sign": {"agree": 5, "disagree": 0}, "on_each_pair's_order": {"agree": 6, "disagree": 0, "too_close_to_tell": 4}}, "RPA against RPA+rSE": {"on_each_member's_sign": {"agree": 5, "disagree": 0}, "on_each_pair's_order": {"agree": 7, "disagree": 0, "too_close_to_tell": 3}, "mean_difference": 0.144, "mean_absolute_difference_as_percent_of_the_mean_size": 11.2, "mean_absolute_difference_in_changes_between_members_as_percent_of_their_mean_size": 11.6}, "r²SCAN+rVV10 against RPA+rSE": {"on_each_member's_sign": {"agree": 5, "disagree": 0}, "on_each_pair's_order": {"agree": 9, "disagree": 0, "too_close_to_tell": 1}, "mean_difference": -0.006, "mean_absolute_difference_as_percent_of_the_mean_size": 2.7, "mean_absolute_difference_in_changes_between_members_as_percent_of_their_mean_size": 12.6}, "rev-vdW-DF2 against RPA+rSE": {"on_each_member's_sign": {"agree": 5, "disagree": 0}, "on_each_pair's_order": {"agree": 10, "disagree": 0}, "mean_difference": 0.172, "mean_absolute_difference_as_percent_of_the_mean_size": 13.4, "mean_absolute_difference_in_changes_between_members_as_percent_of_their_mean_size": 7.7}, "RPBE-D3 against RPA+rSE": {"on_each_member's_sign": {"agree": 5, "disagree": 0}, "on_each_pair's_order": {"agree": 9, "disagree": 0, "too_close_to_tell": 1}, "mean_difference": 0.332, "mean_absolute_difference_as_percent_of_the_mean_size": 25.9, "mean_absolute_difference_in_changes_between_members_as_percent_of_their_mean_size": 21.3}, "HSE06-D3 against RPA+rSE": {"on_each_member's_sign": {"agree": 5, "disagree": 0}, "on_each_pair's_order": {"agree": 9, "disagree": 0, "too_close_to_tell": 1}, "mean_difference": 0.036, "mean_absolute_difference_as_percent_of_the_mean_size": 2.8, "mean_absolute_difference_in_changes_between_members_as_percent_of_their_mean_size": 12.1}, "ωB97M-V against RPA+rSE": {"on_each_member's_sign": {"agree": 5, "disagree": 0}, "on_each_pair's_order": {"agree": 10, "disagree": 0}, "mean_difference": -0.012, "mean_absolute_difference_as_percent_of_the_mean_size": 2.2, "mean_absolute_difference_in_changes_between_members_as_percent_of_their_mean_size": 7.2}}}]}